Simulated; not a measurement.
{"series": "Adsorption of ethyl compounds, EtX, on TiN(111), with a full layer of O in the places of the next N, beyond DFT", "what_changes": "the head group X", "about": "These values are gathered from the members' own records, and the series may have further members that aren't given here. A pair of members is compared in the methods that have both. The methods disagree on it if two put it in opposite orders, each by more than any stated margin, and it's otherwise too close to tell if one is within that margin. Signs are counted likewise. A percentage is null where the mean size is within the margin. Agreement between methods doesn't show that they're right.", "quantities": [{"quantity": "adsorption energy, in eV", "methods_and_checks": ["Plane-wave PAW DFT, with one adsorbate in a periodic slab's cell. A learned potential proposed the poses, r²SCAN+rVV10 relaxed the best, and the other functionals took its lowest structure, which they relaxed again on metals and left as it was elsewhere, so another form may be lower in them. Each value is for the lowest structure found in which the adsorbate stays whole, counted from the clean slab and the free adsorbate, and is negative for binding. A member that reacted in every start, or in effect in its lowest structure, is missing. Reactions weren't searched for and no barrier was calculated, so a member with no remark on a lower product may be only metastable too. Members can also differ in their cell, as each one's coverage shows, and unlike surfaces in their slab's thickness and in how fully they're ended. The methods beyond DFT are single points on r²SCAN+rVV10's structures. The RPA takes the whole slab and PBEsol's orbitals, and rSE adds renormalised single excitations. A CCSD(T)-corrected value is RPA+rSE's on the slab, or failing that r²SCAN+rVV10's, plus CCSD(T)'s difference from it on a capped cluster."], "members": [{"member": "EtOH", "note": "1.1 per nm²; O bonded to the surface's Ti at 2.18 Å; in r²SCAN+rVV10 its class is unchecked against measurements; its own record has a doubt; in RPA its class is unchecked against measurements", "RPA": -0.39, "r²SCAN+rVV10": -0.54, "rev-vdW-DF2": -0.42, "vdW-DF2": -1.06}, {"member": "EtSH", "note": "1.1 per nm²; S bonded to the surface's Ti at 2.69 Å; in r²SCAN+rVV10 its class is unchecked against measurements; its own record has a doubt; in RPA its class is unchecked against measurements", "RPA": -0.32, "r²SCAN+rVV10": -0.46, "rev-vdW-DF2": -0.39, "vdW-DF2": -0.92}], "agreement": {"margin": 0.05, "all methods": {"on_each_member's_sign": {"agree": 2, "disagree": 0}, "on_each_pair's_order": {"agree": 0, "disagree": 0, "too_close_to_tell": 1}}, "r²SCAN+rVV10 against RPA": {"on_each_member's_sign": {"agree": 2, "disagree": 0}, "on_each_pair's_order": {"agree": 1, "disagree": 0}, "mean_difference": -0.145, "mean_absolute_difference_as_percent_of_the_mean_size": 40.8, "mean_absolute_difference_in_changes_between_members_as_percent_of_their_mean_size": 14.3}, "rev-vdW-DF2 against RPA": {"on_each_member's_sign": {"agree": 2, "disagree": 0}, "on_each_pair's_order": {"agree": 0, "disagree": 0, "too_close_to_tell": 1}, "mean_difference": -0.05, "mean_absolute_difference_as_percent_of_the_mean_size": 14.1, "mean_absolute_difference_in_changes_between_members_as_percent_of_their_mean_size": 57.1}, "vdW-DF2 against RPA": {"on_each_member's_sign": {"agree": 2, "disagree": 0}, "on_each_pair's_order": {"agree": 1, "disagree": 0}, "mean_difference": -0.635, "mean_absolute_difference_as_percent_of_the_mean_size": 178.9, "mean_absolute_difference_in_changes_between_members_as_percent_of_their_mean_size": 100.0}}}]}